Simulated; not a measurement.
{"series": "Nb clusters on Pt(111)", "what_changes": "the number of atoms", "about": "These values are gathered from the members' own records, and the series may have further members that aren't given here. A pair of members is compared in the methods that have both. The methods disagree on it if two put it in opposite orders, each by more than any stated margin, and it's otherwise too close to tell if one is within that margin. Signs are counted likewise. A percentage is null where the mean size is within the margin. Agreement between methods doesn't show that they're right.", "quantities": [{"quantity": "binding of the last atom, against a lone adatom, in eV", "methods_and_checks": ["Slab DFT in our DFT code, on the lowest flat and heaped clusters that a search with learned potentials and DFT found. Each semilocal method relaxed those, and any hybrid's or VASP's values are single points. A positive binding is a gain. One that breaks or much stretches a bond of the slab counts as reacted, and is used only where no other was found, or where most clusters react. A cluster is heaped if an atom sits on top of others, or stands over 1.2 Å above one and clearly further from the slab, so an upright one counts. Any other is called flat, and can be tilted, puckered or even three-dimensional. Either may be a saddle. This method missed our own marks against measurements. In r²SCAN+rVV10, dimers' binding on metals had a median error of 47% (0.09 eV; always guessing the measured median gives 34%), too strong in 6 of 14, with the right sign in 10 of 11 changes over 0.1 eV. Lone atoms' binding, nearly all on metals, had a median error of 26% (0.53 eV; always guessing the measured median gives 15%), too strong in 21 of 26, with the right sign in 48 of 62 changes over 0.1 eV. Whether the flat cluster of six is the lower gave the observed wetting in 50 of 59 pairs, and wrongly said 'wets' in 9 and 'does not wet' in 0, while guessing that metals alone are wetted gets 50. No nitride, silica or passivated face was among these. The search can miss a form's lowest cluster, and the slab, its mesh or a sheet's cell can be too small. A search of twice the effort from another seed, on 25 random pairs whose surface mostly stays intact, ended over 0.1 eV lower for 8 of 129 structures and as much higher for 1 (by at most 1.2 eV, or 11% of that one's binding against free atoms). It found 6 forms that the first hadn't, and missed 3. With a denser mesh (and a metal one layer thicker) or a wider sheet, the binding per atom of 12 clusters of four against free atoms moved by at most 0.09 eV (2%). Heaped less flat moved by at most 0.11 eV (10% of its mean size), but for one case whose new search missed the lowest heap, by 2.0 eV."], "members": [{"member": "2 atoms", "note": "Its own record lists doubts.", "r²SCAN+rVV10": -0.94, "RPBE": -0.91, "PBEsol": -0.8}, {"member": "3 atoms", "note": "Its own record lists doubts.", "r²SCAN+rVV10": -0.52, "RPBE": -0.55, "PBEsol": -0.28}, {"member": "4 atoms", "note": "Its own record lists doubts.", "r²SCAN+rVV10": -0.44, "RPBE": -0.39, "PBEsol": -0.17}, {"member": "5 atoms", "note": "Its own record lists doubts.", "r²SCAN+rVV10": -0.41, "RPBE": -0.5, "PBEsol": -0.29}, {"member": "6 atoms", "note": "Its own record lists doubts.", "r²SCAN+rVV10": -0.59, "RPBE": -0.59, "PBEsol": -0.38}], "agreement": {"margin": 0.05, "all methods": {"on_each_member's_sign": {"agree": 5, "disagree": 0}, "on_each_pair's_order": {"agree": 7, "disagree": 0, "too_close_to_tell": 3}}, "RPBE against r²SCAN+rVV10": {"on_each_member's_sign": {"agree": 5, "disagree": 0}, "on_each_pair's_order": {"agree": 7, "disagree": 0, "too_close_to_tell": 3}, "mean_difference": -0.008, "mean_absolute_difference_as_percent_of_the_mean_size": 6.9, "mean_absolute_difference_in_changes_between_members_as_percent_of_their_mean_size": 28.1}, "PBEsol against r²SCAN+rVV10": {"on_each_member's_sign": {"agree": 5, "disagree": 0}, "on_each_pair's_order": {"agree": 8, "disagree": 0, "too_close_to_tell": 2}, "mean_difference": 0.196, "mean_absolute_difference_as_percent_of_the_mean_size": 33.8, "mean_absolute_difference_in_changes_between_members_as_percent_of_their_mean_size": 33.1}}}, {"quantity": "energy per atom over the bulk metal, in eV", "methods_and_checks": ["Slab DFT in our DFT code, on the lowest flat and heaped clusters that a search with learned potentials and DFT found. Each semilocal method relaxed those, and any hybrid's or VASP's values are single points. A positive binding is a gain. One that breaks or much stretches a bond of the slab counts as reacted, and is used only where no other was found, or where most clusters react. A cluster is heaped if an atom sits on top of others, or stands over 1.2 Å above one and clearly further from the slab, so an upright one counts. Any other is called flat, and can be tilted, puckered or even three-dimensional. Either may be a saddle. This method missed our own marks against measurements. In r²SCAN+rVV10, dimers' binding on metals had a median error of 47% (0.09 eV; always guessing the measured median gives 34%), too strong in 6 of 14, with the right sign in 10 of 11 changes over 0.1 eV. Lone atoms' binding, nearly all on metals, had a median error of 26% (0.53 eV; always guessing the measured median gives 15%), too strong in 21 of 26, with the right sign in 48 of 62 changes over 0.1 eV. Whether the flat cluster of six is the lower gave the observed wetting in 50 of 59 pairs, and wrongly said 'wets' in 9 and 'does not wet' in 0, while guessing that metals alone are wetted gets 50. No nitride, silica or passivated face was among these. The search can miss a form's lowest cluster, and the slab, its mesh or a sheet's cell can be too small. A search of twice the effort from another seed, on 25 random pairs whose surface mostly stays intact, ended over 0.1 eV lower for 8 of 129 structures and as much higher for 1 (by at most 1.2 eV, or 11% of that one's binding against free atoms). It found 6 forms that the first hadn't, and missed 3. With a denser mesh (and a metal one layer thicker) or a wider sheet, the binding per atom of 12 clusters of four against free atoms moved by at most 0.09 eV (2%). Heaped less flat moved by at most 0.11 eV (10% of its mean size), but for one case whose new search missed the lowest heap, by 2.0 eV."], "members": [{"member": "2 atoms", "note": "Its own record lists doubts.", "r²SCAN+rVV10": 0.23, "RPBE": 0.31, "PBEsol": 0.47}, {"member": "3 atoms", "note": "Its own record lists doubts.", "r²SCAN+rVV10": 0.24, "RPBE": 0.35, "PBEsol": 0.43}, {"member": "4 atoms", "note": "Its own record lists doubts.", "r²SCAN+rVV10": 0.23, "RPBE": 0.32, "PBEsol": 0.38}, {"member": "5 atoms", "note": "Its own record lists doubts.", "r²SCAN+rVV10": 0.22, "RPBE": 0.33, "PBEsol": 0.38}, {"member": "6 atoms", "note": "Its own record lists doubts.", "r²SCAN+rVV10": 0.24, "RPBE": 0.35, "PBEsol": 0.39}], "agreement": {"margin": 0.04, "all methods": {"on_each_member's_sign": {"agree": 5, "disagree": 0}, "on_each_pair's_order": {"agree": 0, "disagree": 0, "too_close_to_tell": 10}}, "RPBE against r²SCAN+rVV10": {"on_each_member's_sign": {"agree": 5, "disagree": 0}, "on_each_pair's_order": {"agree": 0, "disagree": 0, "too_close_to_tell": 10}, "mean_difference": 0.1, "mean_absolute_difference_as_percent_of_the_mean_size": 43.1, "mean_absolute_difference_in_changes_between_members_as_percent_of_their_mean_size": null}, "PBEsol against r²SCAN+rVV10": {"on_each_member's_sign": {"agree": 5, "disagree": 0}, "on_each_pair's_order": {"agree": 0, "disagree": 0, "too_close_to_tell": 10}, "mean_difference": 0.178, "mean_absolute_difference_as_percent_of_the_mean_size": 76.7, "mean_absolute_difference_in_changes_between_members_as_percent_of_their_mean_size": null}}}, {"quantity": "heaped less flat, for the whole cluster (positive if flat is lower), in eV", "methods_and_checks": ["Slab DFT in our DFT code, on the lowest flat and heaped clusters that a search with learned potentials and DFT found. Each semilocal method relaxed those, and any hybrid's or VASP's values are single points. A positive binding is a gain. One that breaks or much stretches a bond of the slab counts as reacted, and is used only where no other was found, or where most clusters react. A cluster is heaped if an atom sits on top of others, or stands over 1.2 Å above one and clearly further from the slab, so an upright one counts. Any other is called flat, and can be tilted, puckered or even three-dimensional. Either may be a saddle. This method missed our own marks against measurements. In r²SCAN+rVV10, dimers' binding on metals had a median error of 47% (0.09 eV; always guessing the measured median gives 34%), too strong in 6 of 14, with the right sign in 10 of 11 changes over 0.1 eV. Lone atoms' binding, nearly all on metals, had a median error of 26% (0.53 eV; always guessing the measured median gives 15%), too strong in 21 of 26, with the right sign in 48 of 62 changes over 0.1 eV. Whether the flat cluster of six is the lower gave the observed wetting in 50 of 59 pairs, and wrongly said 'wets' in 9 and 'does not wet' in 0, while guessing that metals alone are wetted gets 50. No nitride, silica or passivated face was among these. The search can miss a form's lowest cluster, and the slab, its mesh or a sheet's cell can be too small. A search of twice the effort from another seed, on 25 random pairs whose surface mostly stays intact, ended over 0.1 eV lower for 8 of 129 structures and as much higher for 1 (by at most 1.2 eV, or 11% of that one's binding against free atoms). It found 6 forms that the first hadn't, and missed 3. With a denser mesh (and a metal one layer thicker) or a wider sheet, the binding per atom of 12 clusters of four against free atoms moved by at most 0.09 eV (2%). Heaped less flat moved by at most 0.11 eV (10% of its mean size), but for one case whose new search missed the lowest heap, by 2.0 eV."], "members": [{"member": "4 atoms", "note": "Its own record lists doubts.", "r²SCAN+rVV10": 1.29, "RPBE": 0.97, "PBEsol": 1.27}, {"member": "5 atoms", "note": "Its own record lists doubts.", "r²SCAN+rVV10": 1.07, "RPBE": 0.78, "PBEsol": 0.99}, {"member": "6 atoms", "note": "Its own record lists doubts.", "r²SCAN+rVV10": 0.62, "RPBE": 0.44, "PBEsol": 0.54}], "agreement": {"margin": 0.05, "all methods": {"on_each_member's_sign": {"agree": 3, "disagree": 0}, "on_each_pair's_order": {"agree": 3, "disagree": 0}}, "RPBE against r²SCAN+rVV10": {"on_each_member's_sign": {"agree": 3, "disagree": 0}, "on_each_pair's_order": {"agree": 3, "disagree": 0}, "mean_difference": -0.263, "mean_absolute_difference_as_percent_of_the_mean_size": 26.5, "mean_absolute_difference_in_changes_between_members_as_percent_of_their_mean_size": 20.9}, "PBEsol against r²SCAN+rVV10": {"on_each_member's_sign": {"agree": 3, "disagree": 0}, "on_each_pair's_order": {"agree": 3, "disagree": 0}, "mean_difference": -0.06, "mean_absolute_difference_as_percent_of_the_mean_size": 6.0, "mean_absolute_difference_in_changes_between_members_as_percent_of_their_mean_size": 9.0}}}]}